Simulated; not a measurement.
{"reaction": "Rh(C2H4)Cp + CH3CH2I → Rh(C2H4)(C2H5)CpI", "what": "Oxidative addition in the gas: the metal inserts into the C–I bond of CH3CH2I.", "abbreviations": {"Cp": "cyclopentadienyl, C5H5"}, "about": "One reaction of two uncharged molecules in the gas. The first is a precursor for atomic layer or chemical vapour deposition, a fragment of one or the product of its earlier exchanges, and the other a co-reactant, etchant, by-product or radical that it may meet. Such reactions run where doses overlap, and are only analogues of those on a surface. The reaction was listed by rule, so the same pair may react faster in another way, and its molecules may never have been made. Each is taken as a monomer, though some, such as BH3 and many of Al's, dimerise. Formulas show which atoms are joined, and no multiple bonds.", "method": {"program": "PySCF 2.15.1, in Gaussian basis sets with density fitting. Elements beyond Kr have scalar-relativistic core potentials, and lighter ones no relativity.", "search": "The learned potential OrbMol-v2 searched each molecule's shapes, conformers and spins. It sought the path from random guesses with the bonds half made, and by drawing the free molecules together, and followed each saddle down on both sides. Isomers of one complex are taken to interconvert freely.", "structures": "The lowest few forms of each molecule and the lowest path's saddles were relaxed in ωB97X-D3(BJ), in def2-TZVP with def2-SVP on C and H. So were that path's intermediates, and the reactants' complex and the deepest one where the potential binds them by over 34 kJ/mol, in one whole spin. That functional also gave the harmonic vibrations (by finite differences), the dipoles, the Mayer bond orders and the Hirshfeld charges, whose free atoms are spherical, spin-restricted Hartree–Fock ones.", "energies": "Single points on those structures in def2-TZVPD, with no counterpoise correction. ωB97M-V is the main method, and each molecule has the spin that is lowest in it. Open shells are unrestricted, and so is a singlet saddle, pair's complex or molecule with a partly filled d shell, where ωB97X-D3(BJ) finds that lower. Those states were tested for stability only in that functional, from which the others start. The d⁰ molecules of Cr, Ru and Os were tested too, unless a doubt says otherwise, but are taken as open shells only where all four functionals prefer that by 8 kJ/mol or more, since exact exchange favours it. Other singlet molecules are restricted and untested. r²SCAN has no exact exchange, and usually puts barriers too low. Spin–orbit coupling is left out, but for the levels of free O, OH and halogen atoms, which are from separate first-order PBE0 runs in our DFT code.", "thermal_terms": "Ideal gases at 1 bar, of rigid rotors with unscaled harmonic vibrations, each in one conformer. The entropy of modes under about 100 cm⁻¹ is damped by Grimme's formula. All the methods share these terms.", "rates": "Transition-state theory from the free reactants over each saddle, with Eckart's tunnelling. That is in series with their meeting, as hard spheres 5 Å across, and with the products' parting, by detailed balance with such a meeting (or for a single product, with its falling apart at kT/h). They're forward rates, in the limit of high pressure, with any complex in a steady state. An error of 10 kJ/mol changes one eightfold at 300 °C. The shared entropies' error can be tenfold too, and isn't in the spread."}, "known_errors": ["Against measurements on small molecules, ωB97M-V missed three of our five marks. Its reaction enthalpies are off by 7 kJ/mol on average (8%) in 27 cases with no transition metal, which passed, and by 20 (24%) in 14 with one, which missed. Its 16 rates of abstraction are off threefold on average, which passed. Its 12 other rates are off twentyfold, and their changes between like cases by 106%, which missed. The worst are its only two of transition metals: Ti(NMe2)4 with NH3 is ten million times too slow, for no known reason, and Fe(CO)4 with H2, which changes spin, 20,000 times too fast. Its 20 activation energies are off by 7 kJ/mol (42%), which missed. In that order CCSD(T), which lacks that Ti case, is off by 6%, 16%, elevenfold, eightfold and 21%. Four more cases have no calculated rate. Nearly all the rates are of silanes and germanes, and none is of Mo, W, Ru, Rh or Ir, nor of an exchange between centres, a silylation, an addition to an oxo or a transfer of O.", "In 47 random cases with a rate, most of them small, a separate search from other random starts gave one over ten times higher in 1 (2%), by 300,000 times, and over ten times lower in 2.", "DFT refines only the potential's lowest saddle for a stage, unless that fails. "], "molecules": {"Rh(C2H4)Cp": {"spin": "singlet", "other_spins_over_it_kJ_mol": {"triplet": {"ωB97M-V": 27.5, "PW6B95-D3(BJ)": 28.3, "PBE0-D3(BJ)": 26.4, "r²SCAN-D4": 26.0}}, "charges_e": ["Rh +0.31"], "dipole_D": 0.88, "symmetry_number": 1}, "CH3CH2I": {"spin": "singlet", "reacting_bonds": ["C–I 2.13 Å, order 1.03"], "charges_e": ["C -0.08"], "dipole_D": 1.91, "symmetry_number": 1}, "Rh(C2H4)(C2H5)CpI": {"spin": "singlet", "reacting_bonds": ["Rh–C 2.07 Å, order 0.90", "Rh–I 2.63 Å, order 0.88"], "charges_e": ["Rh +0.38"], "dipole_D": 5.46, "symmetry_number": 1}}, "the_parted_bond_in_the_product": "C–I 3.27 Å, order 0.03", "reaction_enthalpy_at_298_K_kJ_mol": {"ωB97M-V": -145.8, "PW6B95-D3(BJ)": -146.1, "PBE0-D3(BJ)": -149.0, "r²SCAN-D4": -164.8, "range": "19.0 kJ/mol, 13% of their mean size", "signs": "agree"}, "of_which_zero_point_kJ_mol": 9.2, "reaction_entropy_at_298_K_J_mol_K": -184.1, "ωB97M-V_reaction_free_energy_at_1_bar_kJ_mol": {"100 °C": -76.7, "200 °C": -57.9, "300 °C": -39.3, "400 °C": -20.9}, "paths": [{"whole_spin": "singlet", "tries": 208, "path": "The lowest found. A lower one may exist.", "stages": [{"imaginary_mode_cm-1": "383i", "enthalpy_over_the_free_reactants_at_298_K_kJ_mol": {"ωB97M-V": 14.0, "PW6B95-D3(BJ)": 2.1, "PBE0-D3(BJ)": -0.4, "r²SCAN-D4": -16.2, "range": "30.2 kJ/mol, 369% of their mean size", "signs": "differ"}, "of_which_zero_point_kJ_mol": 2.2, "entropy_at_298_K_J_mol_K": -181.3, "parting": ["C–I 2.40 Å, order 0.67"], "forming": ["Rh–C 2.59 Å, order 0.28", "Rh–I 2.65 Å, order 0.58"], "charge_on_the_first_reactants_atoms_e": -0.01, "structure_Å": "Rh 0.00 0.00 0.00; C -1.32 -0.27 -1.60; H -0.81 -0.40 -2.56; H -2.11 0.49 -1.60; C -1.41 -1.37 -0.71; H -0.97 -2.33 -0.98; H -2.25 -1.44 -0.01; C 0.89 1.73 1.25; H 1.78 2.30 0.98; C 0.87 0.53 2.06; H 1.75 0.05 2.48; C -0.46 0.12 2.23; H -0.81 -0.74 2.80; C -1.27 0.99 1.41; H -2.36 0.95 1.33; C -0.43 2.05 0.90; H -0.77 2.90 0.31; C 3.08 1.12 -1.69; H 3.87 0.43 -2.02; H 3.27 1.38 -0.64; H 3.15 2.05 -2.29; C 1.70 0.53 -1.88; H 1.53 0.08 -2.86; H 0.91 1.27 -1.68; I 1.94 -1.60 -0.82"}], "lowest_complexes_found": [{"what": "the reactants' complex", "enthalpy_over_the_free_reactants_at_298_K_kJ_mol": {"ωB97M-V": -92.3, "PW6B95-D3(BJ)": -92.7, "PBE0-D3(BJ)": -99.2, "r²SCAN-D4": -101.8, "range": "9.5 kJ/mol, 10% of their mean size", "signs": "agree"}, "entropy_at_298_K_J_mol_K": -171.9, "parting": ["C–I 2.14 Å, order 0.99"], "forming": ["Rh–C 3.70 Å, order 0.00", "Rh–I 2.58 Å, order 0.60"], "charge_on_the_first_reactants_atoms_e": -0.16}]}], "rates": {"°C": [100, 200, 300, 400], "log10_rate_constant_cm3_per_molecule_and_s": {"ωB97M-V": [-17.9, -17.3, -16.9, -16.6], "PW6B95-D3(BJ)": [-16.2, -16.0, -15.9, -15.7], "PBE0-D3(BJ)": [-15.9, -15.8, -15.6, -15.5], "r²SCAN-D4": [-13.7, -14.0, -14.2, -14.3], "range": [4.2, 3.3, 2.7, 2.3]}, "ωB97M-V_log10_chance_per_collision": [-8.2, -7.7, -7.4, -7.1], "ωB97M-V_limited_at_300_°C_by": "a saddle", "ωB97M-V_tunnelling_factor_at_the_highest_saddle": [1.1, 1.1, 1.0, 1.0]}, "doubts": ["A single product has to lose its energy in collisions, so at a reactor's low pressure the rate can be far lower, or the product may fall apart in another way.", "Only side-on paths were sought, and none by attack on the carbon's back or by radicals."], "run_times": ["search over shapes, conformers and spins, with the learned potential OrbMol-v2, 2 runs (8 to 17 atoms): 19 to 86 s each on 4 vCPUs (AMD EPYC, Intel Xeon).", "ωB97X-D3(BJ) relaxations and vibrations, and single points in four functionals, in PySCF, 2 runs (17 to 25 atoms): 2,237 to 7,490 s each on 8 vCPUs (AMD EPYC).", "ωB97X-D3(BJ) relaxations and vibrations, and single points in four functionals, in PySCF (8 atoms): 100 s on 4 vCPUs (AMD EPYC).", "search over shapes, conformers and spins, with the learned potential OrbMol-v2 (25 atoms): 190 s on 16 vCPUs (AMD EPYC).", "search for a reaction's path, with the learned potential OrbMol-v2, 2 runs (25 atoms): 1,121 to 1,459 s each on 16 vCPUs (AMD EPYC).", "ωB97X-D3(BJ) saddle search and vibrations, and single points in four functionals, in PySCF (25 atoms): 3,198 s on 8 vCPUs (AMD EPYC).", "ωB97X-D3(BJ) relaxation of a complex, its vibrations, and single points in four functionals, in PySCF (25 atoms): 3,792 s on 8 vCPUs (AMD EPYC)."]}